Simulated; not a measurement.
{"material": "Fm-3m ZrO₂(111) on 6H SiC(0001)B", "family": "junctions of semiconductors and insulators", "design": {"substrate": "SiC 6H", "film": "ZrO2 Fm-3m", "fit": 1}, "method": "One abrupt interface between two stoichiometric slabs in vacuum, at 0 K, with the film strained to the substrate. Indices are on the axes of each space group's standard setting. Each crystal was relaxed beforehand in r²SCAN+rVV10 in VASP. The learned potential PET-MAD ranked its faces and endings, and with D3 chose the arrangement, and but for magnetic metals and some other magnets set the film's thinning and inner displacements and each slab's far face, which DFT holds as they are. r²SCAN+rVV10 in our DFT code (PAW, 480 eV, dipole correction) relaxed up to 6 Å on each side of the interface, and the same atoms of each slab alone, for up to three pairs of endings. The values are those of the pair whose joined cell has the lowest energy in that DFT, once their unlike far faces are allowed for. The joined cells have the same atoms, and what one far face costs more than another is taken from single points of the same method, on slabs as wide as one repeat of the ending, which have those far faces, as the potential relaxed them, under the same top. Band edges are those of the unstrained bulk crystals in HSE06, plus any spin–orbit shift, lined up by the atoms' potentials in each slab's middle, and followed to the interface along any field there. The spin–orbit shifts of ZrO₂ are from r²SCAN in VASP.", "check_against_measurements": {"summary": "The valence offsets were compared with published measurements on 103 pairs, whatever face was measured, and the conduction offsets on 40, many of them derived from measured gaps. They were 0.91 and 0.93 eV off (root mean square). Half of the valence offsets were within 0.38 eV, but 19 missed by over 1 eV, and the worst by 3.9 eV. Sorted afterwards, those with a face that is said to be made neutral by a partly filled plane, or with a warning of a field, did no better than predicting no change, and those with a gap of over 6 eV were about 1.2 eV off. The work and the dipole are unchecked. About a fifth of the library was added after this comparison: most of its magnets, ordered alloys and semimetals, every crystal of over 24 atoms, and those with Pr, Nd or a noble gas.", "properties": {"valence offset": {"bar": "missed, with a mean error in a change of 0.92 eV, against a bar of 0.35 and 1.76 for predicting no change", "least_change_taken_as_resolved": "0.95 eV"}, "conduction offset": {"bar": "missed, with a mean error in a change of 0.70 eV, against a bar of 0.35 and 1.42 for predicting no change", "least_change_taken_as_resolved": "0.95 eV"}}}, "known_limit": "Our DFT code often warns that a k-mesh, which is shifted off Γ, lacks the crystal's symmetry. For 107 bulk crystals with that warning, the HSE06 gaps were within 0.1 eV of VASP's. Its effect on the slabs is untested.", "warnings": ["Nothing tests how far the two crystals would react in time, or whether this interface could be grown. Other faces, endings or oxygen contents can give very different values."], "caution": "Some of these results are doubtful; see the notes after them.", "substrate": {"formula": "SiC", "space_group": "P6_3mc (6H)", "lattice_lengths_A": [3.074, 3.074, 15.086], "face": "(0001)B", "cells_in_the_ending": 4, "outer_planes_before_relaxing": "Si, C₄ at 1.9 Å, Si₄ at 2.5 Å", "on_the_relaxed_bare_face": "each element's outermost atom lies at a depth of 0.0 Å for Si and 0.9 Å for C", "hse06_gap_eV": 2.91, "r2scan_rvv10_gap_without_spin_orbit_coupling_eV": 2.36, "spin_orbit_coupling_included": false, "bare_ionisation_energy_eV": 5.78, "bare_electron_affinity_eV": 2.86}, "film": {"formula": "ZrO2", "space_group": "Fm-3m", "lattice_lengths_A": [5.081, 5.081, 5.081], "face": "(111)", "cells_in_the_ending": 1, "outer_planes_before_relaxing": "O, Zr at 0.7 Å, O at 1.5 Å, O at 2.9 Å", "on_the_relaxed_bare_face": "each element's outermost atom lies at a depth of 0.0 Å for O and 0.8 Å for Zr", "note": "The lattice lengths are the unstrained crystal's, and the bare levels the strained film's.", "hse06_gap_eV": 5.0, "r2scan_rvv10_gap_without_spin_orbit_coupling_eV": 3.89, "spin_orbit_coupling_included": true, "bare_ionisation_energy_eV": 7.95, "bare_electron_affinity_eV": 2.95}, "fit": "3 cells of ZrO₂(111) on 4 of SiC(0001)B, with [11-2] along [11-20], in 32.7 Å² and 135 atoms; the film is strained by −1.2% and −1.2% in the plane and +1.4% along its normal", "values": {"valence_offset_eV": -4.0, "conduction_offset_eV": -1.92, "work_of_separation_J_per_m2": 1.28, "shortest_distance_across_A": 1.68, "interface_dipole_eV": -1.84, "alignment": "staggered (type II), with the lower conduction edge in ZrO₂ and the higher valence edge in SiC"}, "standard_errors": {"work_of_separation_J_per_m2": 0.01, "valence_offset_eV": 0.15, "conduction_offset_eV": 0.15, "interface_dipole_eV": 0.14}, "definitions": {"valence_offset_eV": "The film's valence edge less the substrate's.", "conduction_offset_eV": "The film's conduction edge less the substrate's.", "work_of_separation_J_per_m2": "The energy to part the interface into two relaxed slabs, with the film still strained.", "shortest_distance_across_A": "The shortest distance between an atom of the substrate and one of the film.", "interface_dipole_eV": "How far joining raises the film's levels against the substrate's, from where a common vacuum level puts them.", "standard_errors": "Rough allowances for tied endings, a field in a slab, charge in r²SCAN's bands or a semimetal's gap on the k-mesh. They aren't statistical, and leave out the method's own error."}, "search": ["the learned potential PET-MAD, with D3's dispersion, relaxed 30 placings of 3 pairs of endings, and has a work of separation of 1.70 J/m² for this one", "SiC(0001)B is made neutral by a partly filled outer plane, and ends, before relaxing and in 4 cells of its face, in Si, C₄ at 1.9 Å, Si₄ at 2.5 Å", "ZrO₂ ends, before relaxing and in one cell of its face, in O, Zr at 0.7 Å, O at 1.5 Å, O at 2.9 Å"], "other_endings": ["in the same DFT with SiC ending in another arrangement of the same planes, which ranks 0.02 J/m² behind: valence offset −3.88 eV, conduction offset −1.79 eV, dipole −1.78 eV and work of separation 1.29 J/m², with a bare ionisation energy of 5.86 eV for SiC and O–Si nearest across (its joined cell's furthest atom, of Si, moved 2.01 Å; less sure, for a field in a slab, next to no gap in the joined cell, states deep in a bare slab's gap, a rearranged joined cell and a rearranged bare slab)", "in the same DFT with SiC ending in C₃, Si₄ at 0.6 Å, C₄ at 2.5 Å, which ranks 0.61 J/m² behind: valence offset −1.45 eV, conduction offset +0.64 eV, dipole −0.88 eV and work of separation 1.56 J/m², with a bare ionisation energy of 7.38 eV for SiC and O–C nearest across (its joined cell's furthest atom, of O, moved 0.41 Å; less sure, for a field in a slab, next to no gap in the joined cell and states deep in a bare slab's gap)", "another pair of endings ties with the first in this ranking, so its values could have come first"], "bonding": "shortest distance across 1.68 Å (O–Si, the film's atom first); contacts within 1.17 times their covalent radii and 0.7 Å of both atoms' shortest: O–Si 3.1 per nm² at 1.68 Å", "structure": {"cell_A": [[6.149, 0.0, 0.0], [-3.074, 5.325, 0.0], [0.0, 0.0, 56.0]], "symbols": "Si Si Si C C C C Si Si Si Si C C C C Si Si Si Si C C C C Si Si Si Si C C C C Si Si Si Si C C C C Si Si Si Si C C C C Si Si Si Si C C C C Si Si Si Si C C C C Si Si Si Si C C C C Si O Zr O O Zr O O Zr O O Zr O O Zr O O Zr O O Zr O O Zr O O Zr O O Zr O O Zr O O Zr O O Zr O O Zr O O Zr O O Zr O O Zr O O Zr O O Zr O O Zr O O Zr O", "substrate_atoms": 72, "positions_from_the_learned_potential_A": [[3.04, 3.52, 6.66], [1.54, 0.93, 6.66], [0.04, 3.52, 6.66], [1.54, 4.4, 6.95], [3.05, 1.78, 6.94], [-1.54, 4.43, 6.91], [0.03, 1.79, 6.95], [1.54, 4.44, 8.83], [3.08, 1.77, 8.83], [-1.54, 4.44, 8.92], [-0.01, 1.77, 8.83], [6.14, 0.0, 9.46], [4.61, 2.66, 9.46], [3.08, 0.0, 9.46], [1.54, 2.66, 9.48], [0.0, 0.0, 11.37], [-1.54, 2.66, 11.37], [3.07, -0.0, 11.37], [1.54, 2.66, 11.37], [1.54, 4.44, 12.0], [3.07, 1.77, 12.0], [-1.54, 4.44, 12.0], [-0.0, 1.77, 12.0], [1.54, 4.44, 13.88], [3.07, 1.77, 13.88], [-1.54, 4.44, 13.88], [-0.0, 1.77, 13.88], [4.61, 0.89, 14.51], [3.07, 3.55, 14.51], [1.54, 0.89, 14.51], [-0.0, 3.55, 14.51], [4.61, 0.89, 16.4], [3.07, 3.55, 16.4], [1.54, 0.89, 16.4], [-0.0, 3.55, 16.4], [0.0, 0.0, 17.02], [-1.54, 2.66, 17.02], [3.07, -0.0, 17.02], [1.54, 2.66, 17.02], [0.0, 0.0, 18.91], [-1.54, 2.66, 18.91], [3.07, -0.0, 18.91], [1.54, 2.66, 18.91], [4.61, 0.89, 19.54], [3.07, 3.55, 19.54], [1.54, 0.89, 19.54], [-0.0, 3.55, 19.54], [4.61, 0.89, 21.43], [3.07, 3.55, 21.43], [1.54, 0.89, 21.43], [-0.0, 3.55, 21.43], [1.54, 4.44, 22.05], [3.07, 1.77, 22.05], [-1.54, 4.44, 22.05], [-0.0, 1.77, 22.05], [1.53, 4.42, 23.96], [3.06, 1.78, 23.96], [-1.54, 4.44, 23.93], [0.01, 1.78, 23.96], [6.14, 0.0, 24.51], [4.61, 2.66, 24.5], [3.07, 0.0, 24.51], [1.54, 2.66, 24.68], [-3.01, 5.28, 26.39], [-1.53, 2.74, 26.38], [-0.07, 5.29, 26.39], [1.54, 2.67, 26.75], [1.53, 4.56, 27.13], [3.18, 1.72, 27.12], [-1.54, 4.43, 26.93], [-0.09, 1.71, 27.11], [4.62, 0.9, 28.06], [-0.42, 2.76, 49.34], [0.6, 4.53, 48.52], [-1.45, 4.54, 47.76], [0.6, 4.54, 46.35], [-1.45, 4.54, 45.58], [-0.43, 2.76, 44.84], [-1.45, 4.54, 43.37], [-0.43, 2.76, 42.62], [0.6, 4.54, 41.86], [-0.43, 2.76, 40.39], [0.6, 4.54, 39.64], [-1.45, 4.54, 38.89], [0.6, 4.54, 37.42], [-1.45, 4.54, 36.67], [-0.43, 2.76, 35.91], [-1.45, 4.54, 34.43], [-0.43, 2.76, 33.74], [0.56, 4.47, 32.91], [-0.49, 2.65, 31.45], [0.53, 4.42, 30.81], [-1.45, 4.54, 30.03], [2.65, 4.54, 49.34], [0.6, 0.98, 48.52], [4.7, 0.99, 47.76], [0.6, 0.99, 46.35], [4.69, 0.99, 45.58], [2.65, 4.54, 44.84], [4.7, 0.99, 43.37], [2.65, 4.54, 42.62], [0.6, 0.99, 41.86], [2.65, 4.54, 40.39], [0.6, 0.99, 39.64], [4.7, 0.99, 38.89], [0.6, 0.99, 37.42], [4.7, 0.99, 36.67], [2.65, 4.54, 35.91], [4.69, 0.98, 34.37], [2.65, 4.53, 33.74], [0.66, 0.99, 32.92], [2.59, 4.63, 31.47], [0.74, 0.99, 30.82], [4.64, 0.95, 29.72], [2.65, 0.99, 49.34], [3.67, 2.76, 48.52], [1.63, 2.76, 47.76], [3.67, 2.76, 46.35], [1.62, 2.76, 45.58], [2.65, 0.99, 44.84], [1.62, 2.76, 43.37], [2.65, 0.99, 42.62], [3.67, 2.76, 41.86], [2.65, 0.99, 40.39], [3.67, 2.76, 39.64], [1.62, 2.76, 38.89], [3.67, 2.76, 37.42], [1.62, 2.76, 36.67], [2.65, 0.99, 35.91], [1.62, 2.76, 34.43], [2.65, 0.99, 33.75], [3.64, 2.83, 32.9], [2.74, 0.99, 31.49], [3.6, 2.88, 30.78], [1.63, 2.76, 30.02]], "relaxed_positions_A": [[3.04, 3.52, 6.66], [1.54, 0.93, 6.66], [0.04, 3.52, 6.66], [1.54, 4.4, 6.95], [3.05, 1.78, 6.94], [-1.54, 4.43, 6.91], [0.03, 1.79, 6.95], [1.54, 4.44, 8.83], [3.08, 1.77, 8.83], [-1.54, 4.44, 8.92], [-0.01, 1.77, 8.83], [6.14, 0.0, 9.46], [4.61, 2.66, 9.46], [3.08, 0.0, 9.46], [1.54, 2.66, 9.48], [0.0, 0.0, 11.37], [-1.54, 2.66, 11.37], [3.07, 0.0, 11.37], [1.54, 2.66, 11.37], [1.54, 4.44, 12.0], [3.07, 1.77, 12.0], [-1.54, 4.44, 12.0], [0.0, 1.77, 12.0], [1.54, 4.44, 13.88], [3.07, 1.77, 13.88], [-1.54, 4.44, 13.88], [0.0, 1.77, 13.88], [4.61, 0.89, 14.51], [3.07, 3.55, 14.51], [1.54, 0.89, 14.51], [0.0, 3.55, 14.51], [4.61, 0.89, 16.4], [3.07, 3.55, 16.4], [1.54, 0.89, 16.4], [0.0, 3.55, 16.4], [0.0, 0.0, 17.02], [-1.54, 2.66, 17.02], [3.07, 0.0, 17.02], [1.54, 2.66, 17.02], [0.0, 0.0, 18.91], [-1.54, 2.66, 18.91], [3.07, 0.0, 18.91], [1.54, 2.66, 18.91], [4.61, 0.89, 19.54], [3.07, 3.55, 19.54], [1.54, 0.89, 19.54], [0.0, 3.55, 19.54], [4.61, 0.89, 21.43], [3.07, 3.55, 21.43], [1.54, 0.89, 21.43], [0.0, 3.55, 21.43], [1.54, 4.44, 22.05], [3.07, 1.77, 22.05], [-1.54, 4.44, 22.05], [0.0, 1.77, 22.05], [1.54, 4.43, 23.96], [3.07, 1.78, 23.96], [-1.53, 4.44, 23.92], [0.01, 1.78, 23.96], [6.15, 0.0, 24.52], [4.62, 2.66, 24.52], [3.08, 0.01, 24.52], [1.54, 2.67, 24.69], [-2.99, 5.28, 26.39], [-1.53, 2.76, 26.39], [-0.08, 5.29, 26.39], [1.54, 2.67, 26.71], [1.53, 4.55, 27.15], [3.18, 1.74, 27.14], [-1.53, 4.44, 27.0], [-0.08, 1.72, 27.14], [4.62, 0.9, 28.01], [-0.45, 2.72, 49.25], [0.57, 4.49, 48.44], [-1.48, 4.5, 47.68], [0.57, 4.5, 46.26], [-1.48, 4.5, 45.5], [-0.46, 2.72, 44.75], [-1.48, 4.5, 43.28], [-0.46, 2.72, 42.53], [0.57, 4.5, 41.78], [-0.46, 2.72, 40.31], [0.57, 4.5, 39.56], [-1.48, 4.5, 38.8], [0.57, 4.5, 37.33], [-1.48, 4.5, 36.58], [-0.46, 2.72, 35.83], [-1.48, 4.5, 34.37], [-0.46, 2.72, 33.61], [0.53, 4.44, 32.83], [-0.51, 2.61, 31.4], [0.51, 4.39, 30.68], [-1.48, 4.5, 30.0], [2.62, 4.5, 49.25], [0.57, 0.94, 48.44], [4.67, 0.95, 47.68], [0.57, 0.95, 46.26], [4.66, 0.95, 45.5], [2.62, 4.5, 44.75], [4.67, 0.95, 43.28], [2.62, 4.5, 42.53], [0.57, 0.95, 41.78], [2.62, 4.5, 40.31], [0.57, 0.95, 39.56], [4.67, 0.95, 38.8], [0.57, 0.95, 37.33], [4.67, 0.95, 36.58], [2.62, 4.5, 35.83], [4.66, 0.95, 34.32], [2.62, 4.5, 33.61], [0.63, 0.95, 32.84], [2.56, 4.59, 31.41], [0.69, 0.95, 30.68], [4.64, 0.93, 29.7], [2.62, 0.95, 49.25], [3.64, 2.72, 48.44], [1.59, 2.72, 47.68], [3.64, 2.72, 46.26], [1.59, 2.72, 45.5], [2.62, 0.95, 44.75], [1.59, 2.72, 43.28], [2.62, 0.95, 42.53], [3.64, 2.72, 41.78], [2.62, 0.95, 40.31], [3.64, 2.72, 39.56], [1.59, 2.72, 38.8], [3.64, 2.72, 37.33], [1.59, 2.72, 36.58], [2.62, 0.95, 35.83], [1.59, 2.72, 34.36], [2.62, 0.95, 33.61], [3.61, 2.78, 32.84], [2.72, 0.96, 31.41], [3.58, 2.82, 30.68], [1.59, 2.72, 29.97]], "largest_force_eV_per_A": 0.074}, "notes_on_the_results": {"warnings": ["The slab of SiC carries a field, by which its levels are put 0.89 eV higher at the interface than in its middle. The values are less sure for that.", "Alone, the slab of SiC has states deep in its gap, as a face that isn't fully reconstructed does. Its bare levels, the dipole and the work may therefore be far from a real surface's, and so may the line-up where the crystals hardly bond.", "The joined cell has next to no gap in r²SCAN, so the offsets depend on how the states there are filled.", "The joined cell has rearranged, moving an atom of Si in SiC by 2.0 Å, and another search could end elsewhere.", "Alone, the slab of SiC has rearranged, moving an atom of Si by 2.0 Å, much as in the joined cell. Its bare levels are that slab's, and the work is measured against it.", "The comparison with measurements ranked the pairs of endings by their works of separation less the learned potential's costs of cutting their faces, and wasn't repeated with this ranking."]}, "run_times": ["structure search with the learned potential PET-MAD and D3 (135 atoms): 472 s on 16 vCPUs (AMD EPYC).", "r²SCAN+rVV10 potentials and edges of a bulk crystal in our DFT code, 2 runs (3 to 12 atoms): 3 to 10 s each on 16 vCPUs (AMD EPYC).", "HSE06 band edges of a bulk crystal in our DFT code, 2 runs (3 to 12 atoms): 7 to 13 s each on 16 vCPUs (Intel Xeon).", "r²SCAN+rVV10 relaxation of a slab in our DFT code, 7 runs (63 to 135 atoms): 79 to 667 s each on 16 vCPUs (AMD EPYC, Intel Xeon).", "r²SCAN+rVV10 single point of a slab in our DFT code, 7 runs (63 to 135 atoms): 19 to 272 s each on 16 vCPUs (AMD EPYC, Intel Xeon).", "r²SCAN+rVV10 single points of two or three slabs that differ in their far faces, for the ranking, in our DFT code, 2 runs (72 to 120 atoms): 95 to 205 s each on 16 vCPUs (Intel Xeon).", "HSE06 band edges of SiC, at listed points and over the zone, in our DFT code (12 atoms): 10 s on 16 vCPUs (AMD EPYC).", "HSE06 band edges of ZrO₂, at listed points and over the zone, in our DFT code (3 atoms): 10 s on 16 vCPUs (Intel Xeon)."]}